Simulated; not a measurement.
{"step": "SiF2I* → SiF2* + I*", "face": "MnP-type RhSi(011)", "method": "r²SCAN+rVV10 single points in two plane-wave PAW programs, our DFT code and VASP 6.6.1 (at 600 eV, mostly on its GW or hard potentials, with real-space projectors and from a rough start in RPBE), on a saddle and the minima on its two sides, as rev-vdW-DF2 made them from a learned potential's path. They share the slab of 96 atoms, the k-mesh and the smearing. Both values are without spin, so that they can be compared. rev-vdW-DF2 found no moment at the saddle, though r²SCAN may have a lower, magnetic state. The minima needn't be the lowest states of the reactants and products, and a star marks what is adsorbed. This tests the programs, and says nothing of the functional's own error.", "bonded": {"before": "Si to 2 Rh; I to 1 Si", "top": "Si to 2 Rh; I to 1 Si", "after": "Si to 2 Rh; I to 1 Si"}, "top_above_the_minimum_before_it_eV": {"our DFT code": 0.008, "VASP": 0.009, "difference": "0.001 eV, of values near zero"}, "top_above_the_minimum_after_it_eV": {"our DFT code": 0.356, "VASP": 0.363, "difference": "0.007 eV, 1.9% of their mean size"}, "run_times": ["r²SCAN+rVV10 single point on a slab in our DFT code, with a search for lower electronic states, 3 runs (100 atoms): 147 to 360 s each on 16 vCPUs (AMD EPYC, Intel Xeon)."]}